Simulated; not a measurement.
{"material": "Fm-3m LaSb(100) on P2/c MgWO₄(11-1)", "family": "metals on semiconductors and insulators", "design": {"substrate": "MgWO4", "film": "LaSb", "fit": 1}, "method": "One abrupt interface between two stoichiometric slabs in vacuum, at 0 K, with the film strained to the substrate. Indices are on the axes of each space group's standard setting. Each crystal was relaxed beforehand in r²SCAN+rVV10 in VASP. The learned potential PET-MAD ranked its faces and endings, and with D3 chose the arrangement, and but for magnetic metals and some other magnets set the film's thinning and inner displacements and each slab's far face, which DFT holds as they are. r²SCAN+rVV10 in our DFT code (PAW, 480 eV, dipole correction) relaxed up to 6 Å on each side of the interface, and the same atoms of each slab alone, for up to three pairs of endings. The values are those of the pair with the highest work of separation less the cost of its two cuts, which is the potential's less what the bare slabs gain in DFT. Band edges are those of the unstrained bulk crystals in HSE06, plus any spin–orbit shift from r²SCAN in VASP, lined up by the atoms' potentials in each slab's middle, and followed to the interface along any field there.", "check_against_measurements": {"summary": "The barriers were compared with published measurements on 249 pairs, whatever face was measured and with a pair's two barriers related by its measured gap, and were 0.45 eV off for electrons and 0.53 for holes (root mean square), with the largest misses on wide gaps. Their differences between two substrates under one metal beat predicting none, though for electrons only narrowly without the gaps of over 5 eV, but those between two metals on one substrate didn't: they were 0.44 eV off against 0.38, though 70% of those measured at 0.2 eV or more had the right sign. The works were compared with those of 62 pairs, mostly from liquid drops on ceramics or glass and then raised by 28% (the median by which the solid metals' calculated surface energies exceed their liquids' measured surface tensions), and were 0.76 J/m² too high on average, most of all on nitrides, SiC and diamond, and their differences were worse than predicting none (1.04 against 0.54 J/m²). The dipole is unchecked. Where two metals' barriers were calculated to differ by 0.65 eV or more, the measured difference was typically a third of that, so a ranking of metals is the calculation's, and may not hold in real contacts. The 25 electron barriers that were calculated at 0.6 eV or less, with 1.5 eV or more for holes, were 0.5 eV too low on average. About a fifth of the library was added after this comparison: most of its magnets, ordered alloys and semimetals, every crystal of over 24 atoms, and those with Pr, Nd or a noble gas. Eleven electron barriers with those metals, seven of them Cr's, were then 0.77 eV off, or 0.43 without Cr on BN, which was 2.2 eV too low. Three more were stopped unfinished.", "properties": {"electron barrier": {"bar": "missed, with an error in a change of substrate of 0.63 eV, against a bar of 0.40 and 1.31 for predicting no change", "least_change_taken_as_resolved": "0.65 eV"}, "hole barrier": {"bar": "missed, with an error in a change of substrate of 0.80 eV, against a bar of 0.40 and 1.71 for predicting no change", "least_change_taken_as_resolved": "0.8 eV"}}, "failed": {"a barrier's change between two metals on one substrate": "an error of 0.44 eV, against a bar of 0.40 and 0.38 for predicting no change", "work of separation": "an error in a change of 1.04 J/m², against a bar of 0.45 and 0.54 for predicting no change"}}, "known_limit": "Against measurements of liquid metals on crystals with a gap, this method's works of separation did worse than predicting no change. They are those of ideal, clean faces, and can be many times the measured ones, above all on diamond, SiC and nitrides.", "warnings": ["Nothing tests how far the two crystals would react in time, or whether this interface could be grown. Other faces, endings or oxygen contents can give very different values."], "caution": "Some of these results are doubtful; see the notes after them.", "substrate": {"formula": "MgWO4", "space_group": "P2/c", "lattice_lengths_A": [4.658, 5.651, 4.908], "face": "(11-1)", "cells_in_the_ending": 1, "outer_planes_before_relaxing": "O₂, O at 0.4 Å, MgWO₂ at 1.0 Å, MgW at 1.3 Å", "on_the_relaxed_bare_face": "each element's outermost atom lies at a depth of 0.0 Å for O, 1.3 Å for Mg and 1.4 Å for W", "hse06_gap_eV": 4.81, "r2scan_rvv10_gap_without_spin_orbit_coupling_eV": 3.78, "spin_orbit_coupling_included": true, "bare_ionisation_energy_eV": 8.9, "bare_electron_affinity_eV": 4.09}, "film": {"formula": "LaSb", "space_group": "Fm-3m", "lattice_lengths_A": [6.539, 6.539, 6.539], "face": "(100)", "cells_in_the_ending": 1, "outer_planes_before_relaxing": "LaSb, LaSb at 3.3 Å", "on_the_relaxed_bare_face": "each element's outermost atom lies at a depth of 0.0 Å for Sb and 0.1 Å for La", "note": "The lattice lengths are the unstrained crystal's, and the bare levels the strained film's.", "bare_work_function_eV": 3.95}, "fit": "4 cells of LaSb(100) on 2 of MgWO₄(11-1), with [001] along [101], in 88.8 Å² and 200 atoms; the film is strained by +3.7% and +0.2% in the plane and −0.2% along its normal", "values": {"electron_barrier_eV": 0.31, "hole_barrier_eV": 4.5, "work_of_separation_J_per_m2": 0.72, "shortest_distance_across_A": 2.31, "interface_dipole_eV": -0.46}, "standard_errors": {"electron_barrier_eV": 0.2, "hole_barrier_eV": 0.2, "interface_dipole_eV": 0.2}, "definitions": {"electron_barrier_eV": "The substrate's conduction edge less the Fermi level.", "hole_barrier_eV": "The Fermi level less the substrate's valence edge.", "work_of_separation_J_per_m2": "The energy to part the interface into two relaxed slabs, with the film still strained.", "shortest_distance_across_A": "The shortest distance between an atom of the substrate and one of the film.", "interface_dipole_eV": "How far joining raises the film's levels against the substrate's, from where a common vacuum level puts them.", "standard_errors": "Rough allowances for tied endings, a field in a slab, charge in r²SCAN's bands or a semimetal's gap on the k-mesh. They aren't statistical, and leave out the method's own error."}, "search": ["the learned potential PET-MAD, with D3's dispersion, relaxed 32 placings, and has a work of separation of 0.80 J/m² for this one", "MgWO₄ ends, before relaxing and in one cell of its face, in O₂, O at 0.4 Å, MgWO₂ at 1.0 Å, MgW at 1.3 Å", "LaSb ends, before relaxing and in one cell of its face, in LaSb, LaSb at 3.3 Å"], "other_endings": [], "bonding": "shortest distance across 2.31 Å (La–O, the film's atom first); contacts within 1.17 times their covalent radii and 0.7 Å of both atoms' shortest: La–O 6.8 per nm² at 2.31–2.96 Å, Sb–Mg 1.1 per nm² at 3.10 Å, Sb–W 1.1 per nm² at 3.14 Å", "structure": {"cell_A": [[6.74, 0.0, 0.0], [-0.354, 13.181, 0.0], [0.0, 0.0, 46.08]], "symbols": "O O O Mg W O O W Mg O O O O O O Mg W O O W Mg O O O O O O Mg W O O W Mg O O O O O O Mg W O O W Mg O O O O O O Mg W O O W Mg O O O O O O Mg W O O W Mg O O O O O O Mg W O O W Mg O O O O O O Mg W O O W Mg O O O O O O Mg W O O W Mg O O O O O O Mg W O O W Mg O O O O O O Mg W O O W Mg O O O O O O Mg W O O W Mg O O O O O O Mg W O O W Mg O O O O O O Mg W O O W Mg O O O La Sb La Sb La Sb La Sb La Sb La Sb La Sb La Sb La Sb La Sb La Sb La Sb La Sb La Sb La Sb La Sb", "substrate_atoms": 168, "positions_from_the_learned_potential_A": [[3.49, 5.18, 7.16], [6.05, 5.07, 7.14], [5.25, 0.62, 7.38], [3.32, 0.49, 7.92], [5.01, 4.01, 8.14], [1.34, 1.03, 7.94], [3.66, 2.73, 7.91], [3.06, 6.54, 8.24], [1.69, 3.04, 8.49], [6.36, 3.01, 8.82], [1.8, 5.0, 9.11], [4.56, 5.11, 9.48], [3.58, 0.33, 9.95], [6.27, 0.43, 10.09], [1.85, 2.36, 10.4], [6.57, 2.3, 10.84], [1.45, 5.57, 10.88], [4.55, 2.74, 11.02], [0.09, 4.42, 11.16], [3.21, 1.6, 11.31], [4.82, 4.83, 11.43], [2.78, 4.8, 11.79], [1.84, 0.16, 12.07], [4.55, 0.26, 12.22], [0.07, 2.06, 12.89], [2.77, 2.17, 13.08], [5.02, 4.12, 13.34], [3.01, 4.07, 13.79], [1.42, 0.71, 13.82], [1.01, 4.49, 13.95], [3.25, 6.17, 14.09], [6.38, 3.35, 14.22], [1.24, 6.59, 14.25], [5.97, 6.54, 14.7], [5.03, 1.89, 14.96], [1.0, 2.01, 15.15], [3.26, 3.8, 15.8], [5.96, 3.92, 15.98], [1.47, 5.87, 16.24], [6.21, 5.81, 16.7], [4.61, 2.46, 16.73], [4.2, 6.24, 16.86], [3.25, 1.32, 16.99], [2.84, 5.1, 17.12], [1.24, 1.74, 17.16], [5.97, 1.69, 17.61], [1.49, 3.64, 17.87], [4.19, 3.75, 18.06], [6.45, 5.55, 18.7], [2.42, 5.66, 18.89], [1.47, 1.02, 19.15], [6.21, 0.97, 19.6], [1.06, 4.2, 19.64], [4.2, 1.39, 19.77], [6.44, 3.06, 19.9], [2.84, 0.25, 20.03], [4.43, 3.49, 20.07], [2.43, 3.44, 20.52], [4.68, 5.38, 20.78], [0.64, 5.5, 20.97], [6.44, 0.72, 21.63], [2.41, 0.83, 21.81], [4.65, 2.8, 22.1], [2.63, 2.73, 22.54], [4.21, 5.95, 22.52], [0.63, 3.15, 22.75], [2.86, 4.82, 22.87], [6.0, 1.99, 22.94], [0.84, 5.21, 22.93], [5.57, 5.2, 23.46], [4.71, 0.59, 23.73], [0.69, 0.67, 23.85], [2.9, 2.53, 24.63], [5.63, 2.57, 24.76], [1.03, 4.44, 25.33], [5.69, 4.48, 25.31], [4.42, 1.1, 25.59], [3.79, 4.77, 26.25], [5.9, 6.5, 25.82], [2.31, 3.47, 26.11], [1.01, 0.38, 25.75], [5.8, 0.29, 26.32], [1.38, 2.02, 26.83], [4.05, 2.37, 26.87], [-0.05, 11.77, 7.16], [2.5, 11.66, 7.14], [1.7, 7.21, 7.38], [6.51, 7.08, 7.92], [1.47, 10.6, 8.14], [4.53, 7.62, 7.94], [0.11, 9.32, 7.91], [6.26, 13.13, 8.24], [4.88, 9.63, 8.49], [2.81, 9.6, 8.82], [4.99, 11.59, 9.11], [1.01, 11.7, 9.48], [0.04, 6.92, 9.95], [2.72, 7.02, 10.09], [5.04, 8.95, 10.4], [3.02, 8.89, 10.84], [4.64, 12.16, 10.88], [1.01, 9.34, 11.02], [3.28, 11.02, 11.16], [6.4, 8.19, 11.31], [1.27, 11.42, 11.43], [5.98, 11.39, 11.79], [5.03, 6.75, 12.07], [1.0, 6.86, 12.22], [3.26, 8.65, 12.89], [5.96, 8.76, 13.08], [1.47, 10.71, 13.34], [6.21, 10.66, 13.79], [4.61, 7.3, 13.82], [4.2, 11.08, 13.95], [-0.3, 12.76, 14.09], [2.84, 9.95, 14.22], [4.43, 13.18, 14.25], [2.43, 13.13, 14.7], [1.49, 8.48, 14.96], [4.19, 8.6, 15.15], [6.45, 10.4, 15.8], [2.42, 10.51, 15.98], [4.67, 12.46, 16.24], [2.66, 12.4, 16.7], [1.06, 9.05, 16.73], [0.65, 12.83, 16.86], [6.44, 7.91, 16.99], [6.03, 11.69, 17.12], [4.43, 8.33, 17.16], [2.43, 8.28, 17.61], [4.68, 10.23, 17.87], [0.64, 10.34, 18.06], [2.9, 12.14, 18.7], [5.61, 12.25, 18.89], [4.67, 7.61, 19.15], [2.66, 7.56, 19.6], [4.26, 10.79, 19.64], [0.65, 7.98, 19.77], [2.89, 9.66, 19.9], [6.03, 6.84, 20.03], [0.89, 10.08, 20.07], [5.62, 10.03, 20.52], [1.13, 11.97, 20.78], [3.84, 12.09, 20.97], [2.91, 7.28, 21.67], [5.59, 7.39, 21.83], [1.14, 9.31, 22.13], [5.85, 9.31, 22.44], [0.75, 12.55, 22.52], [3.84, 9.71, 22.68], [6.15, 11.4, 22.82], [2.52, 8.59, 23.02], [4.15, 11.9, 22.91], [2.12, 11.8, 23.4], [1.07, 7.06, 23.75], [3.75, 7.19, 23.98], [6.03, 9.0, 24.47], [2.07, 9.16, 24.77], [4.42, 11.11, 24.79], [2.44, 11.12, 25.27], [0.51, 7.63, 25.42], [0.46, 11.52, 25.68], [2.68, 13.1, 25.85], [5.79, 10.41, 25.74], [3.82, 6.78, 26.04], [1.86, 7.06, 26.48], [4.78, 10.46, 27.2], [0.11, 8.97, 26.73], [1.27, 4.48, 38.77], [4.64, 4.47, 38.94], [4.65, 4.47, 35.68], [1.26, 4.47, 35.64], [1.27, 4.51, 32.3], [4.62, 4.49, 32.35], [4.53, 4.35, 28.85], [1.29, 4.51, 28.94], [1.09, 11.07, 38.77], [4.46, 11.07, 38.94], [4.47, 11.06, 35.68], [1.09, 11.07, 35.64], [1.11, 11.06, 32.41], [4.49, 11.03, 32.53], [4.47, 11.18, 29.35], [1.19, 11.21, 29.23], [4.55, 7.77, 38.77], [1.18, 7.77, 38.94], [1.19, 7.77, 35.68], [4.55, 7.77, 35.64], [4.55, 7.73, 32.27], [1.16, 7.77, 32.34], [1.16, 7.9, 28.8], [4.48, 7.64, 29.02], [4.73, 1.18, 38.77], [1.36, 1.18, 38.94], [1.36, 1.18, 35.68], [4.72, 1.18, 35.64], [4.74, 1.22, 32.52], [1.37, 1.23, 32.48], [1.4, 1.26, 29.18], [4.83, 1.17, 29.48]], "relaxed_positions_A": [[3.49, 5.18, 7.16], [6.05, 5.07, 7.14], [5.25, 0.62, 7.38], [3.32, 0.49, 7.92], [5.01, 4.01, 8.14], [1.34, 1.03, 7.94], [3.66, 2.73, 7.91], [3.06, 6.54, 8.24], [1.69, 3.04, 8.49], [6.36, 3.01, 8.82], [1.8, 5.0, 9.11], [4.56, 5.11, 9.48], [3.58, 0.33, 9.95], [6.27, 0.43, 10.09], [1.85, 2.36, 10.4], [6.57, 2.3, 10.84], [1.45, 5.57, 10.88], [4.55, 2.74, 11.02], [0.09, 4.42, 11.16], [3.21, 1.6, 11.31], [4.82, 4.83, 11.43], [2.78, 4.8, 11.79], [1.84, 0.16, 12.07], [4.55, 0.26, 12.22], [0.07, 2.06, 12.89], [2.77, 2.17, 13.08], [5.02, 4.12, 13.34], [3.01, 4.07, 13.79], [1.42, 0.71, 13.82], [1.01, 4.49, 13.95], [3.25, 6.17, 14.09], [6.38, 3.35, 14.22], [1.24, 6.59, 14.25], [5.97, 6.54, 14.7], [5.03, 1.89, 14.96], [1.0, 2.01, 15.15], [3.26, 3.8, 15.8], [5.96, 3.92, 15.98], [1.47, 5.87, 16.24], [6.21, 5.81, 16.7], [4.61, 2.46, 16.73], [4.2, 6.24, 16.86], [3.25, 1.32, 16.99], [2.84, 5.1, 17.12], [1.24, 1.74, 17.16], [5.97, 1.69, 17.61], [1.49, 3.64, 17.87], [4.19, 3.75, 18.06], [6.45, 5.55, 18.7], [2.42, 5.66, 18.89], [1.47, 1.02, 19.15], [6.21, 0.97, 19.6], [1.06, 4.2, 19.64], [4.2, 1.39, 19.77], [6.44, 3.06, 19.9], [2.84, 0.25, 20.03], [4.43, 3.49, 20.07], [2.43, 3.44, 20.52], [4.68, 5.38, 20.78], [0.64, 5.5, 20.97], [6.45, 0.71, 21.61], [2.43, 0.82, 21.79], [4.65, 2.79, 22.06], [2.64, 2.71, 22.57], [4.21, 5.95, 22.55], [0.63, 3.13, 22.73], [2.87, 4.8, 22.85], [5.98, 1.98, 22.93], [0.85, 5.19, 22.99], [5.57, 5.19, 23.46], [4.72, 0.58, 23.69], [0.7, 0.66, 23.85], [2.93, 2.52, 24.6], [5.63, 2.58, 24.73], [1.06, 4.44, 25.21], [5.71, 4.48, 25.35], [4.38, 1.13, 25.57], [3.79, 4.77, 26.18], [5.95, 6.5, 25.83], [2.32, 3.5, 26.08], [0.97, 0.38, 25.79], [5.76, 0.33, 26.29], [1.38, 2.07, 26.78], [4.01, 2.37, 26.88], [-0.05, 11.77, 7.16], [2.5, 11.66, 7.14], [1.7, 7.21, 7.38], [6.51, 7.08, 7.92], [1.47, 10.6, 8.14], [4.53, 7.62, 7.94], [0.11, 9.32, 7.91], [6.26, 13.13, 8.24], [4.88, 9.63, 8.49], [2.81, 9.6, 8.82], [4.99, 11.59, 9.11], [1.01, 11.7, 9.48], [0.04, 6.92, 9.95], [2.72, 7.02, 10.09], [5.04, 8.95, 10.4], [3.02, 8.89, 10.84], [4.64, 12.16, 10.88], [1.01, 9.34, 11.02], [3.28, 11.02, 11.16], [6.4, 8.19, 11.31], [1.27, 11.42, 11.43], [5.98, 11.39, 11.79], [5.03, 6.75, 12.07], [1.0, 6.86, 12.22], [3.26, 8.65, 12.89], [5.96, 8.76, 13.08], [1.47, 10.71, 13.34], [6.21, 10.66, 13.79], [4.61, 7.3, 13.82], [4.2, 11.08, 13.95], [-0.3, 12.76, 14.09], [2.84, 9.95, 14.22], [4.43, 13.18, 14.25], [2.43, 13.13, 14.7], [1.49, 8.48, 14.96], [4.19, 8.6, 15.15], [6.45, 10.4, 15.8], [2.42, 10.51, 15.98], [4.67, 12.46, 16.24], [2.66, 12.4, 16.7], [1.06, 9.05, 16.73], [0.65, 12.83, 16.86], [6.44, 7.91, 16.99], [6.03, 11.69, 17.12], [4.43, 8.33, 17.16], [2.43, 8.28, 17.61], [4.68, 10.23, 17.87], [0.64, 10.34, 18.06], [2.9, 12.14, 18.7], [5.61, 12.25, 18.89], [4.67, 7.61, 19.15], [2.66, 7.56, 19.6], [4.26, 10.79, 19.64], [0.65, 7.98, 19.77], [2.89, 9.66, 19.9], [6.03, 6.84, 20.03], [0.89, 10.08, 20.07], [5.62, 10.03, 20.52], [1.13, 11.97, 20.78], [3.84, 12.09, 20.97], [2.91, 7.28, 21.65], [5.6, 7.4, 21.8], [1.13, 9.32, 22.1], [5.85, 9.29, 22.47], [0.74, 12.54, 22.55], [3.84, 9.7, 22.66], [6.14, 11.39, 22.81], [2.49, 8.59, 23.0], [4.13, 11.89, 22.95], [2.11, 11.79, 23.41], [1.08, 7.08, 23.73], [3.77, 7.18, 23.96], [6.01, 8.99, 24.47], [2.08, 9.16, 24.75], [4.39, 11.11, 24.81], [2.42, 11.12, 25.36], [0.56, 7.63, 25.45], [0.43, 11.52, 25.68], [2.64, 13.13, 25.81], [5.77, 10.4, 25.72], [3.87, 6.78, 26.1], [1.9, 7.03, 26.47], [4.81, 10.4, 27.2], [0.16, 8.96, 26.72], [1.32, 4.48, 38.77], [4.69, 4.48, 38.93], [4.69, 4.48, 35.68], [1.31, 4.48, 35.63], [1.31, 4.5, 32.32], [4.68, 4.49, 32.32], [4.58, 4.3, 28.99], [1.3, 4.54, 28.86], [1.14, 11.07, 38.77], [4.51, 11.07, 38.93], [4.52, 11.07, 35.68], [1.13, 11.07, 35.63], [1.15, 11.07, 32.4], [4.53, 11.03, 32.52], [4.52, 11.15, 29.37], [1.26, 11.22, 29.14], [4.6, 7.78, 38.77], [1.23, 7.78, 38.93], [1.23, 7.77, 35.68], [4.59, 7.78, 35.63], [4.58, 7.75, 32.29], [1.2, 7.78, 32.29], [1.19, 7.92, 28.91], [4.52, 7.61, 29.02], [4.78, 1.19, 38.77], [1.41, 1.18, 38.93], [1.41, 1.18, 35.68], [4.77, 1.19, 35.63], [4.78, 1.22, 32.5], [1.43, 1.23, 32.46], [1.46, 1.26, 29.23], [4.93, 1.13, 29.43]], "largest_force_eV_per_A": 0.055}, "notes_on_the_results": {"warnings": ["The Fermi level has reached r²SCAN's own conduction band, whose carriers hold it back, so the barriers are less sure. The edges are read just behind the relaxed atoms.", "LaSb has few states at its Fermi level, which its faces, strain or doping can therefore move, and it's calculated without spin–orbit coupling. On this k-mesh its slab shows a gap of 0.18 eV, within which that level is unsure, and the standard errors allow half of it.", "The joined cell has rearranged, moving an atom of O in MgWO₄ by 1.7 Å, and another search could end elsewhere.", "Alone, the slab of MgWO₄ has rearranged, moving an atom of O by 1.5 Å, much as in the joined cell. Its bare levels are that slab's, and the work is measured against it."]}, "run_times": ["structure search with the learned potential PET-MAD and D3 (200 atoms): 404 s on 16 vCPUs (Intel Xeon).", "r²SCAN+rVV10 potentials and edges of a bulk crystal in our DFT code (12 atoms): 5 s on 16 vCPUs (AMD EPYC).", "HSE06 band edges of a bulk crystal in our DFT code (12 atoms): 13 s on 16 vCPUs (AMD EPYC).", "r²SCAN+rVV10 relaxation of a slab in our DFT code, 3 runs (32 to 200 atoms): 74 to 1,084 s each on 16 vCPUs (Intel Xeon).", "r²SCAN+rVV10 single point of a slab in our DFT code, 2 runs (168 to 200 atoms): 177 to 525 s each on 60 vCPUs (Intel Xeon).", "r²SCAN+rVV10 single point of a slab in our DFT code (32 atoms): 111 s on 16 vCPUs (Intel Xeon)."]}